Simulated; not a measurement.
{"film": "amorphous In–Sn oxide (In:Sn = 5:1)", "defect": "an oxygen vacancy", "series": "Oxygen vacancies in amorphous In–Sn oxide (In:Sn = 5:1), from site to site", "method": "Plane-wave PAW DFT in our DFT code, at the one k-point (¼, ¼, ¼) and at the film's own fixed lattice. r²SCAN found the structures, with the middle of a smooth cutoff at 330 eV in the searches and then at 540 eV. HSE06, DD-PBE0 and HISS are single points at those structures, at 510 eV. DD-PBE0 has 1/ε∞ = 0.242 of exact exchange, by the film's calculated ε∞, and HISS is a double range-separated hybrid. An even number of electrons was relaxed without spin, and then tested for a lower magnetic state in r²SCAN, but in the hybrids only at saddles with a narrow gap. \"HSE06, relaxed\" is no single point, but has each structure converged again in HSE06. At each charge DFT relaxed starting structures about the site, and for a full shell that stayed there a learned potential proposed more. The lowest form at the site was taken, which needn't be the lowest in the cell. Where hops were searched, it then settled, step by step, into any lower minimum that it reaches with its electrons kept, either over less than 0.2 eV or, if that minimum is no hop away, by a way no higher than its lowest hop. Values are for the settled form unless they say otherwise. A vacancy lies at that O site of the perfect film which is left over when all O are matched to those by the least movement, so it can move while trapped electrons stay on some of the same metals. An ionised one often settles at another site, and its main level then includes that move. Annealing, which wasn't done, would let an ionised one find lower sites and the glass close up further about it, and so raise its levels. Where no other start held two electrons, some moved metals or an O by 1 to 3 Å to make room for them, and how fast such a form arises is unknown. A hop moves an O or H by over 1.5 Å to another site, or changes what an H is bonded to. It keeps any trapped electrons at every minimum and saddle on its way, and in r²SCAN has a barrier back of at least 0.15 eV. Its barrier is r²SCAN's highest saddle over the start, with no zero-point energy or correction for images. Where it has several, those within 0.1 eV of that one were tested too, and some lower ones, as where its prefactor is large. Its rate adds the waiting time over any of them that lengthens the wait by a quarter or more in some method. An untested one may still be the slowest. A rate is along that one way, and counts no time in any minimum but the start. A hop's end may fall further. A single hop may be undone, so these aren't the activation energies of diffusion. Climbing-image nudged elastic bands (NEBs) ran towards the likeliest neighbouring minima. A saddle was sought at each hump, and any that converged was relaxed down both sides, until saddles, or NEBs with no hump, joined the two ends, or a few rounds had run. The lowest hops found are given, with each sort of end in turn. Rates are from harmonic transition-state theory with quantum modes and no thermal expansion, times Skodje and Truhlar's tunnelling factor for a parabolic barrier. A prefactor is one saddle's rate divided by exp(−barrier/kT), so it includes the zero-point energy, which the barrier leaves out. Every method's rate has r²SCAN's prefactor, in which any other mode within 15 cm⁻¹ of zero counts as 15. The modes are the whole cell's, at the lower cutoff. Structures and charges are r²SCAN's. A metal counts as bonded to O and to H within 2.65 and 2.45 Å for In and 2.6 and 2.35 Å for Sn. A bond to O is broken or made if it passes that by 0.15 Å on both sides. Coordinates are in Å from the O, the vacant site, the H or the middle of two H.", "film's_making": "The film is modelled by 6 cubic and periodic cells of 155 atoms, with no surface and no hydrogen of their own. They're fully oxidised (In at +3, Sn at +4), so no cation dopes them, and they have no carriers. A learned potential cooled each from a melt, at 30 K/ps from 1,900 to 700 K, at no pressure. Its cations began mixed at random, and cells so small can't show whether they would separate. 3 more of this film's cells were dropped for beginning to crystallise. r²SCAN relaxed the cells to zero pressure, though a cube keeps a shear stress, mostly of 1 to 2 GPa, and aged them: it put a vacancy (neutral, and +2) or a proton at each O, or a hydride beside each metal atom, relaxed, undid that and relaxed again, and kept forms that were over 0.04 eV lower with no O–O or metal–metal bond. A wider search can still find lower ones. A sputtered or ALD film isn't made so, and its structure may differ.", "known_errors": "A random sample of defects was repeated, across some tens of amorphous oxides of In or Sn with various other cations. At the same structures, 55 r²SCAN barriers differed in VASP by 0.04 eV (root mean square; 5% of their mean). Against the RPA at the same structures, 227 barriers differed by 14% of their mean in r²SCAN, 8% in HSE06, 7% in DD-PBE0 and 18% in HISS (root mean squares). On average r²SCAN's were 7% lower, and HISS's 7% higher. The following tests are of the same methods in amorphous In–Ga–Zn oxides, and not in this film. At 34 sites r²SCAN's search was repeated with twice the effort and another seed. Of their 50 lowest barriers, 37 stayed within 0.05 eV. The rest moved by a median of 24%, and three several-fold, mostly as the defect began in another form. At the full cutoff and with opposite finite differences, 12 hops' r²SCAN prefactors moved by 0.08 of a decade (root mean square; 20%), but the harmonic approximation itself wasn't tested. Converged again in cells eight times as large, in r²SCAN at the lower cutoff, 61 barriers moved by 0.10 eV (root mean square; 12% of their mean), and most where the defect rearranges the film widely. Nine more had saddles whose filled level lay over r²SCAN's conduction edge or within 0.3 eV of it, and at least four of those ionised. Even with their electrons kept at the defect, the nine fell by 25% on average (17% in HSE06 at those structures), and two by over 75%. ", "lab_check": "Nothing that this method gives for defects in this film has been checked against measurements. Against six measured amorphous oxides with Sn or Mg, HSE06's gaps were on average 31% too narrow, and HISS's and DD-PBE0's 12 and 15% off (root mean squares). What follows is of the same method in oxides of In, Ga and Zn alone. We found no measured barrier or rate that is known to be this defect's, so these values are unchecked. Models of films' anneals and transistors' drift that were built on like calculations have missed their tests against measurements.", "cell": {"atoms": "In50 Sn10 O95", "side_Å": 12.63, "film's_density_g/cm³": 6.92}, "site": "cell 1, site 150 (In3Sn), an O that was chosen at random, apart from its cell's others", "charges": [{"charge": "+2", "start": {"vacant_O_site_in_the_perfect_film,_which_isn't_the_chosen_one": {"its_metals_(and_how_many_O_each_has)": "In at 2.10 Å (5 O), In at 2.12 Å (7 O), In at 2.19 Å (6 O), In at 2.21 Å (6 O)", "Bader_charge_e": -1.25, "electron's_potential_energy_over_the_mean_at_O_eV": 0.48}}, "search": "11 relaxations at neighbouring places, 5 NEBs and 6 saddles", "hops": [{"hop": "the vacancy moves", "saddles_on_the_way": 2, "film's_change": {"furthest_move": "O by 3.39 Å", "move_over_0.5_Å": "7 O and 2 In", "bonds_broken": "6 In–O", "bonds_made": "6 In–O"}, "saddle": {"its_unstable_mode_moves_most": "O", "moving_O's_metals": "In at 2.17 Å (6 O), In at 2.35 Å (6 O), In at 2.42 Å (6 O), In at 2.49 Å (6 O), In at 2.50 Å (7 O)", "atoms_within_3.5_Å_of_the_moving_O_xyz": "O 0.00 0.00 0.00; In 1.10 1.62 0.94; In -1.67 -1.64 0.16; In 1.28 0.03 -2.06; In -1.76 1.65 -0.62; In 1.92 -1.50 0.58; O 2.41 0.90 -0.56; O -0.61 1.22 -2.41; O -1.15 -1.13 2.28; O 0.11 -2.79 0.18; O -2.96 -0.04 -0.01; O -0.09 -1.54 -2.59; O 2.23 0.20 2.09; O 0.23 3.03 -0.45", "imaginary_wavenumber_cm⁻¹": 89}, "end": {"metals_about_the_emptied_site": "In3"}, "end_over_the_start_eV": {"r²SCAN": 1.39, "HSE06": 1.51, "DD-PBE0": 1.5, "HISS": 1.62, "HSE06, relaxed": 1.54}, "barrier_eV": {"r²SCAN": 1.82, "HSE06": 2.08, "DD-PBE0": 2.06, "HISS": 2.4, "HSE06, relaxed": 2.1}, "barrier's_range_across_methods": {"eV": 0.58, "percent_of_their_mean": 28}, "repeats": [{"method": "Exact exchange with RPA correlation in our DFT code, on r²SCAN's orbitals, with a screening cutoff of 200 eV and at the same k-point and structures. The program warns of so coarse a mesh, but in one InGaZnO₄ cell a 2×2×2 one moved a level and two barriers by under 0.01 eV (about 1% of a barrier).", "barrier_eV": 2.0}], "zero-point_change_eV": -0.08, "rates": {"100 °C": {"prefactor_THz": 330.0, "log10_of_the_rate_per_second": {"r²SCAN": -10.1, "HSE06": -13.5, "DD-PBE0": -13.3, "HISS": -17.9, "HSE06, relaxed": -13.9}, "range_in_decades": 7.8}, "250 °C": {"prefactor_THz": 250.0, "log10_of_the_rate_per_second": {"r²SCAN": -3.1, "HSE06": -5.6, "DD-PBE0": -5.5, "HISS": -8.7, "HSE06, relaxed": -5.9}, "range_in_decades": 5.6}, "400 °C": {"prefactor_THz": 230.0, "log10_of_the_rate_per_second": {"r²SCAN": 0.7, "HSE06": -1.2, "DD-PBE0": -1.1, "HISS": -3.6, "HSE06, relaxed": -1.4}, "range_in_decades": 4.3}}}, {"hop": "the vacancy moves", "saddles_on_the_way": 1, "film's_change": {"furthest_move": "O by 2.25 Å", "move_over_0.5_Å": "20 O, 8 In and 2 Sn", "bonds_broken": "16 In–O and 1 Sn–O", "bonds_made": "15 In–O and 2 Sn–O"}, "saddle": {"its_unstable_mode_moves_most": "O", "moving_O's_metals": "In at 2.05 Å (6 O), In at 2.14 Å (5 O), In at 2.44 Å (6 O)", "atoms_within_3.5_Å_of_the_moving_O_xyz": "O 0.00 0.00 0.00; In 1.35 0.52 1.46; In -2.08 0.49 0.09; In 0.83 1.72 -1.52; O -0.45 0.47 -2.52; In 0.46 -2.65 0.35; O -1.54 0.76 2.13; O 2.23 -1.49 0.73; O 1.35 2.73 0.21; O 2.69 0.74 -1.25; O -2.70 -1.51 -0.16; O 1.11 -2.52 -1.71; O 0.65 -0.50 3.18; In 2.79 -1.27 -1.46; In -0.15 -1.43 -3.12", "imaginary_wavenumber_cm⁻¹": 84}, "end": {"metals_about_the_emptied_site": "In4"}, "end_over_the_start_eV": {"r²SCAN": 1.61, "HSE06": 1.7, "DD-PBE0": 1.69, "HISS": 1.84}, "barrier_eV": {"r²SCAN": 2.01, "HSE06": 2.08, "DD-PBE0": 2.07, "HISS": 2.18, "HSE06, relaxed": 2.1}, "barrier's_range_across_methods": {"eV": 0.17, "percent_of_their_mean": 8}, "zero-point_change_eV": -0.04, "rates": {"100 °C": {"prefactor_THz": 270.0, "log10_of_the_rate_per_second": {"r²SCAN": -12.7, "HSE06": -13.7, "DD-PBE0": -13.6, "HISS": -15.0, "HSE06, relaxed": -14.0}, "range_in_decades": 2.3}, "250 °C": {"prefactor_THz": 270.0, "log10_of_the_rate_per_second": {"r²SCAN": -4.9, "HSE06": -5.6, "DD-PBE0": -5.6, "HISS": -6.6, "HSE06, relaxed": -5.8}, "range_in_decades": 1.7}, "400 °C": {"prefactor_THz": 260.0, "log10_of_the_rate_per_second": {"r²SCAN": -0.6, "HSE06": -1.2, "DD-PBE0": -1.1, "HISS": -1.9, "HSE06, relaxed": -1.3}, "range_in_decades": 1.3}}, "notes": ["At the end, relaxing in HSE06 led to another structure, with a move of 0.8 Å, so that has no value."]}, {"hop": "the vacancy moves", "saddles_on_the_way": 1, "film's_change": {"furthest_move": "O by 1.91 Å", "move_over_0.5_Å": "6 O and 2 In", "bonds_broken": "8 In–O and 1 Sn–O", "bonds_made": "6 In–O"}, "saddle": {"its_unstable_mode_moves_most": "O", "moving_O's_metals": "In at 2.11 Å (5 O), In at 2.17 Å (6 O), In at 2.20 Å (5 O), In at 2.62 Å (6 O)", "atoms_within_3.5_Å_of_the_moving_O_xyz": "O 0.00 0.00 0.00; In -0.26 -0.82 1.93; In -0.87 0.78 -1.83; In 2.17 0.24 -0.19; O 0.92 1.05 2.13; O 1.35 0.98 -1.94; In 0.06 -2.30 -1.25; O -1.89 -1.17 -1.53; O -0.54 -2.59 0.70; In -0.43 2.55 1.35; In -3.35 -0.31 -0.11", "imaginary_wavenumber_cm⁻¹": 140}, "end": {"metals_about_the_emptied_site": "In4"}, "end_over_the_start_eV": {"r²SCAN": 2.05, "HSE06": 2.1, "DD-PBE0": 2.1, "HISS": 2.25, "HSE06, relaxed": 2.12}, "barrier_eV": {"r²SCAN": 2.22, "HSE06": 2.39, "DD-PBE0": 2.38, "HISS": 2.67, "HSE06, relaxed": 2.38}, "barrier's_range_across_methods": {"eV": 0.45, "percent_of_their_mean": 19}, "zero-point_change_eV": -0.07, "rates": {"100 °C": {"prefactor_THz": 780.0, "log10_of_the_rate_per_second": {"r²SCAN": -15.1, "HSE06": -17.4, "DD-PBE0": -17.2, "HISS": -21.2, "HSE06, relaxed": -17.3}, "range_in_decades": 6.1}, "250 °C": {"prefactor_THz": 640.0, "log10_of_the_rate_per_second": {"r²SCAN": -6.6, "HSE06": -8.2, "DD-PBE0": -8.1, "HISS": -10.9, "HSE06, relaxed": -8.1}, "range_in_decades": 4.3}, "400 °C": {"prefactor_THz": 590.0, "log10_of_the_rate_per_second": {"r²SCAN": -1.9, "HSE06": -3.1, "DD-PBE0": -3.0, "HISS": -5.2, "HSE06, relaxed": -3.1}, "range_in_decades": 3.4}}}]}], "note_on_the_runs": "A run of rough relaxations has up to four, with the time of all and the steps of the longest.", "run_times": ["rough r²SCAN relaxations of a search, in our DFT code, 3 runs (154 atoms): 246 to 1,027 s each on 4 vCPUs (AMD EPYC, Intel Xeon).", "rough r²SCAN bands, with their saddles and descents, in our DFT code, 5 runs (154 atoms): 804 to 4,032 s each on 4 vCPUs (AMD EPYC, Intel Xeon).", "r²SCAN saddle search and single point, in our DFT code, 3 runs (154 atoms): 153 to 210 s each on 8 vCPUs (AMD EPYC).", "single points in HSE06, DD-PBE0, HISS, with the search for lower states, in our DFT code, 6 runs (154 atoms): 39 to 55 s each on one H100.", "HSE06 saddle search and single point, in our DFT code, 3 runs (154 atoms): 28 to 38 s each on one H100.", "r²SCAN relaxation and single point, in our DFT code, 3 runs (154 atoms): 171 to 438 s each on 8 vCPUs (AMD EPYC, Intel Xeon).", "HSE06 relaxation and single point, in our DFT code, 3 runs (154 atoms): 21 to 30 s each on one H100.", "the whole cell's rough r²SCAN force constants, by finite differences, in our DFT code, 5 runs (154 atoms): 160 to 174 s each on one H100.", "single point with r²SCAN, then the RPA, in our DFT code, 2 runs (154 atoms): 80 to 82 s each on one H100.", "single points in r²SCAN, HSE06, DD-PBE0, HISS, with the search for lower states, in our DFT code, 2 runs (154 atoms): 47 to 50 s each on one H100."]}